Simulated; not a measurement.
{"formula": "BaY2Zn6", "space_group": "P6/mmm", "property": "Bader charges", "method": {"name": "r²SCAN, with Bader's analysis of the density", "program": "our DFT code", "known_error": "In our tests on over 100 crystals, our DFT code's and VASP's mean charges of an element differed by 0.01 e in the median, and by about 0.3 e at most, in perchlorates, where our DFT code's match a calculation with all the electrons."}, "notes": ["A Bader charge is not an oxidation state: in a salt it's usually smaller, and in an alloy it also counts how the atoms share the space.", "Our own script averages the atoms' charges, and gives any maximum of the density on a bond between two like atoms of a non-metal or metalloid to those atoms.", "Electrons between the atoms, as in an electride, count as an atom's unless the density has a maximum there."], "structure": {"cell": {"a": 7.895, "c": 3.651}, "sites": [["Ba", "1a", 0, 0, 0], ["Y", "2c", "1/3", "2/3", 0], ["Zn", "6k", 0.3443, 0, 0.5]], "relaxed_in": "r²SCAN", "starting_structure": "a guess, made by putting other elements into a known structure and scaling its cell"}, "values": {"mean_charges_e": {"Ba": 1.05, "Y": 1.62, "Zn": -0.72}, "mean_basin_volumes_Å3": {"Ba": 25.0, "Y": 17.5, "Zn": 22.9}}, "ground_state": {"method": "r²SCAN", "program": "our DFT code", "energy_above_hull_meV_per_atom": 104, "magnetic_order": "none"}, "run_times": {"this_property": ["Our DFT code, r²SCAN single point with Bader charges (9 atoms, 686 k-points): 19 s on 4 vCPUs (AMD EPYC)."]}}